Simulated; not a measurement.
{"material": "amorphous Si₄₈Al₄₃Sc₉ oxide", "family": "silicate, aluminate and oxynitride glasses", "design": {"Al": 43, "Mg": 0, "Sr": 0, "La": 0, "Y": 0, "Sc": 9, "Ta": 0, "Ti": 0, "nitrogen": 0}, "nominal_atomic_percent": {"Si": 17.52, "Al": 15.69, "Sc": 3.29, "O": 63.5}, "method": "One small cell of this glass, which a learned potential quenched from the melt. r²SCAN in the DFT code relaxed the atoms without spin, in a cell whose volume the potential had set, and HSE06 was run on the result. A gap lies between a cell's highest filled and lowest empty levels at Γ, so tail and defect states count. The formation energy is from the elements' crystals and O₂ and N₂ molecules, with no correction. The quench is many orders of magnitude faster than any real melt's, and the glass has no hydrogen or pores, so a deposited film may be denser or lighter. This composition may crystallise or unmix when it is really melted.", "check_against_measurements": "None of these values has been checked against measurements.", "atoms_in_the_cell": {"Al": 13, "O": 52, "Sc": 3, "Si": 14}, "shows_crystalline_order": false, "formation_energy_ev_per_atom": -3.049, "r2scan_gap_ev": 4.257, "hse06_gap_ev": 5.609, "relaxation": {"converged": true, "steps": 6, "energy_change_ev": -0.092, "largest_force_left_ev_per_angstrom": 0.019}, "structure_from_the_learned_potential": {"cubic_cell_side_angstrom": 10.307, "positions_angstrom": {"Al": [[9.142, 5.418, 4.733], [1.653, 5.01, 1.646], [9.963, 8.272, 5.863], [2.587, 3.449, 4.238], [7.151, 0.13, 1.769], [0.045, 1.014, 8.102], [3.751, 4.916, 7.37], [10.293, 2.837, 3.561], [6.355, 3.078, 1.542], [5.235, 7.97, 1.983], [5.44, 1.181, 9.581], [3.032, 9.457, 0.054], [4.69, 5.295, 2.61]], "O": [[4.237, 7.151, 3.2], [1.7, 0.744, 7.671], [3.424, 5.074, 3.945], [8.859, 9.835, 1.808], [0.091, 5.029, 5.919], [9.08, 4.532, 9.018], [7.426, 5.113, 5.177], [5.831, 6.291, 1.596], [10.069, 2.039, 9.619], [1.729, 6.547, 2.525], [6.563, 0.341, 0.195], [6.037, 1.914, 8.164], [0.543, 1.742, 2.21], [3.315, 9.06, 6.954], [3.508, 4.769, 1.242], [7.031, 1.754, 2.434], [4.296, 8.692, 0.815], [7.561, 6.522, 10.001], [3.049, 2.013, 3.211], [9.392, 7.161, 4.642], [1.339, 3.959, 2.997], [6.206, 9.984, 6.847], [2.579, 2.487, 0.567], [5.695, 3.918, 2.96], [0.022, 9.713, 4.934], [6.409, 2.049, 5.517], [1.867, 8.415, 9.594], [0.922, 8.107, 7.144], [7.824, 9.77, 4.858], [8.607, 8.592, 6.932], [9.877, 7.055, 9.021], [3.859, 0.285, 9.116], [5.087, 2.703, 0.33], [8.342, 6.593, 2.212], [2.305, 7.395, 5.074], [9.075, 4.105, 3.586], [0.783, 3.38, 7.874], [6.54, 8.959, 2.577], [7.457, 4.276, 0.989], [10.096, 9.788, 9.097], [3.631, 4.086, 8.904], [2.041, 0.13, 1.194], [2.943, 6.444, 7.501], [9.257, 1.064, 6.762], [9.025, 1.711, 4.225], [4.112, 1.19, 6.597], [7.795, 6.113, 7.486], [1.033, 2.722, 5.108], [2.702, 4.054, 6.155], [5.325, 5.283, 6.773], [6.456, 7.546, 5.788], [0.883, 4.481, 0.172]], "Sc": [[10.215, 0.435, 0.734], [8.448, 8.317, 3.136], [7.283, 3.069, 4.148]], "Si": [[9.158, 0.498, 5.251], [7.383, 5.861, 1.164], [1.063, 3.832, 6.341], [0.497, 8.332, 8.798], [2.518, 7.706, 6.677], [7.22, 8.938, 6.195], [0.075, 3.666, 9.357], [8.594, 6.061, 8.865], [6.672, 5.988, 6.334], [3.203, 0.272, 7.541], [5.759, 1.269, 6.734], [2.782, 6.627, 3.731], [2.177, 1.639, 1.912], [3.679, 3.579, 0.085]]}}, "structure_relaxed_by_dft": {"cubic_cell_side_angstrom": 10.307, "positions_angstrom": {"Al": [[9.128, 5.415, 4.761], [1.66, 5.036, 1.627], [9.949, 8.27, 5.857], [2.552, 3.444, 4.193], [7.143, 0.136, 1.778], [0.047, 0.996, 8.096], [3.746, 4.914, 7.375], [10.267, 2.85, 3.544], [6.361, 3.082, 1.54], [5.248, 7.979, 2.008], [5.445, 1.174, 9.585], [3.02, 9.436, 0.056], [4.704, 5.297, 2.611]], "O": [[4.254, 7.118, 3.214], [1.702, 0.709, 7.681], [3.412, 5.05, 3.918], [8.87, 9.863, 1.829], [0.079, 5.033, 5.952], [9.077, 4.519, 8.992], [7.398, 5.13, 5.165], [5.86, 6.306, 1.609], [10.064, 2.042, 9.606], [1.736, 6.569, 2.525], [6.57, 0.333, 0.196], [6.023, 1.945, 8.179], [0.513, 1.757, 2.172], [3.336, 9.035, 6.966], [3.514, 4.775, 1.234], [7.034, 1.763, 2.436], [4.271, 8.741, 0.899], [7.575, 6.516, 9.999], [3.025, 2.016, 3.175], [9.387, 7.155, 4.646], [1.307, 3.975, 2.963], [6.233, 9.999, 6.906], [2.573, 2.487, 0.544], [5.695, 3.914, 2.959], [0.014, 9.695, 4.901], [6.401, 2.052, 5.533], [1.872, 8.383, 9.578], [0.917, 8.118, 7.131], [7.825, 9.774, 4.883], [8.619, 8.6, 6.952], [9.89, 7.036, 9.022], [3.869, 0.256, 9.125], [5.087, 2.696, 0.344], [8.381, 6.627, 2.194], [2.316, 7.367, 5.088], [9.048, 4.105, 3.617], [0.818, 3.373, 7.871], [6.582, 8.941, 2.579], [7.481, 4.28, 1.019], [10.09, 9.782, 9.107], [3.644, 4.069, 8.903], [1.998, 0.14, 1.151], [2.914, 6.434, 7.524], [9.285, 1.056, 6.744], [9.025, 1.703, 4.209], [4.118, 1.181, 6.607], [7.797, 6.119, 7.474], [1.025, 2.746, 5.082], [2.697, 4.061, 6.148], [5.31, 5.296, 6.763], [6.459, 7.567, 5.805], [0.882, 4.494, 0.156]], "Sc": [[10.187, 0.445, 0.732], [8.486, 8.317, 3.141], [7.268, 3.07, 4.159]], "Si": [[9.168, 0.489, 5.237], [7.404, 5.873, 1.164], [1.066, 3.834, 6.335], [0.491, 8.331, 8.788], [2.51, 7.693, 6.688], [7.227, 8.951, 6.217], [0.087, 3.666, 9.334], [8.594, 6.056, 8.848], [6.66, 6.002, 6.332], [3.21, 0.25, 7.552], [5.765, 1.273, 6.755], [2.791, 6.611, 3.738], [2.147, 1.643, 1.88], [3.689, 3.575, 0.089]]}}, "run_times": ["a learned potential's quench at 7 K/ps in LAMMPS, 4 melts to a run, 4 runs (400 atoms): 2,772 to 3,060 s each on 4 vCPUs (AMD EPYC, Intel Xeon).", "a learned potential's quench of 6 small cells in LAMMPS (82 atoms): 163 s on 4 vCPUs (AMD EPYC).", "r²SCAN relaxation, 6 runs (77 to 82 atoms): 18 to 94 s each on 16 vCPUs (AMD EPYC, Intel Xeon).", "r²SCAN single point, 6 runs (77 to 82 atoms): 5 to 11 s each on 16 vCPUs (AMD EPYC, Intel Xeon).", "HSE06 single point, 6 runs (77 to 82 atoms): 12 to 25 s each on 16 vCPUs (AMD EPYC, Intel Xeon)."]}